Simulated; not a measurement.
{"formula": "Ni2SnBi", "space_group": "Pmmn", "property": "Bader charges", "method": {"name": "r²SCAN, with Bader's analysis of the density", "program": "our DFT code", "known_error": "In our tests on over 100 crystals, our DFT code's and VASP's mean charges of an element differed by 0.01 e in the median, and by about 0.3 e at most, in perchlorates, where our DFT code's match a calculation with all the electrons."}, "notes": ["A Bader charge is not an oxidation state: in a salt it's usually smaller, and in an alloy it also counts how the atoms share the space.", "Our own script averages the atoms' charges, and gives any maximum of the density on a bond between two like atoms of a non-metal or metalloid to those atoms.", "Electrons between the atoms, as in an electride, count as an atom's unless the density has a maximum there.", "The values leave out spin–orbit coupling."], "structure": {"origin_choice": 2, "cell": {"a": 4.028, "b": 5.115, "c": 7}, "sites": [["Ni", "4e", 0.25, 0.5054, 0.2416], ["Sn", "2a", 0.25, 0.25, 0.9217], ["Bi", "2b", 0.25, 0.75, 0.5891]], "relaxed_in": "r²SCAN", "starting_structure": "a guess, made by putting other elements into another crystal's structure, and relaxing or resizing it with learned potentials"}, "values": {"mean_charges_e": {"Ni": -0.31, "Sn": 0.43, "Bi": 0.19}, "mean_basin_volumes_Å3": {"Ni": 13.9, "Sn": 20.4, "Bi": 23.9}}, "ground_state": {"method": "r²SCAN", "program": "our DFT code", "energy_above_hull_meV_per_atom": 42, "magnetic_order": "none"}, "run_times": {"this_property": ["Our DFT code, r²SCAN single point with Bader charges (8 atoms, 630 k-points): 40 s on 4 vCPUs (AMD EPYC)."]}}